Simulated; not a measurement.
{"series": "Thermal ALD on Al₃Ti(110) from Ti(N(CH3)2)3Cp", "what_changes": "the co-reactant", "about": "These values are gathered from the members' own records, and the series may have further members that aren't given here. A pair of members is compared in the methods that have both. The methods disagree on it if two put it in opposite orders, each by more than any stated margin, and it's otherwise too close to tell if one is within that margin. Signs are counted likewise. A percentage is null where the mean size is within the margin. Agreement between methods doesn't show that they're right.", "quantities": [{"quantity": "the width of the film's window of self-limited growth up to 400 °C, in K (25 for each temperature in it)", "methods_and_checks": ["Our own mean-field simulations of thermal ALD on one face of the film, every 25 °C from 50 to 650 °C, with rate constants from plane-wave DFT: rev-vdW-DF2's structures and vibrations, and each functional's single points. Doses are 10 Pa of the precursor for 2 s and 100 Pa of each co-reactant for 10 s. optB88-vdW is close kin to rev-vdW-DF2, and RPBE has no dispersion, which can give a molecule a false barrier to landing. The model has only the film's own surface and buries free carbon only where a quantity says so, so it can miss the decomposition that ends a real window. It assumes that by-products never return, so that an uphill cycle can run, that a dose of Si or B limits itself, and that just one layer of a compound film can react in a cycle, and mixes freely. It also assumes that H and a co-reactant's own species don't crowd the precursor's, though in DFT's layers they do. Many windows rest on that, so a note gives rev-vdW-DF2's value with shared crowding where it differs. Each cycle has its own list of steps, whose choice can change a carbon-bearing precursor's growth hundreds of times, and decide whether there is any. A full layer can jam, since a step's products need their whole size in it, which can give a false lack of growth. Growth can be very sensitive to those sizes: making one residue 7% smaller cut one cycle's a hundredfold, and giving fragments that differ only in H their own sizes, in place of one, moved some onsets by over 200 K, in several functionals alike. Growth counts as the film's where it's near its composition, the precursor doesn't go on depositing with its residues, and no one foreign solid stays favoured, with over one atom a nm² of its foreign elements on the face, through all the doses (in unlimited growth, the precursor's) of the last cycle, or of most of the last ones where they swing. One usually is after some dose, so a real film may be impure. Growth doesn't count as self-limited where a longer dose of the precursor, or of a co-reactant with Al or Zn, was found to raise the deposit steeply, to several layers. All four functionals put every checked deposition from a halide, a carbonyl or RuO4 too far uphill, by about half of its enthalpy's mean size, so a lack of growth, or etching, may be false even where they agree. This model missed our pass mark against published processes (70% of each outcome right, and temperatures within 50 K, better than guessing their median and 75% in order). So did an earlier version, whose cases guided its changes. It ran at its own doses, on flat faces, and is fitted to no case, but wasn't built blind to any. Growth counted, self-limited or not, at any temperature that the paper tried, unless one foreign solid stayed favoured. The figures are rev-vdW-DF2's. Its new cases are too few for a pass. Of 6 processes that grew the metal, it grew it in 3, but all of those are just old cases with one more dose. In 6 that grew an oxide or a nitride, it grew no metal, but nothing else either. For 7 precursors, its temperatures of decomposition were a mean 219 K from the published ones (42% of the absolute temperature; +162 K with its sign), or 120 K (23%; +40 K) if their carbon can become graphite, against 85 K for guessing their median. Many of the published ones are only upper bounds, and one is disputed. On the old cases, which are no test of the changes, it grew the metal in 19 of the 24 that did (RPBE in 4, and rev-vdW-DF2 in 2 if every adsorbate crowds every other), and wrongly in 3 of the 11 that didn't. It was off by 78 K (16%; +58 K) in 18 lowest reported temperatures of growth, against 47 K for guessing, and by 267 K (50%; +255 K) in 8 of decomposition, or 126 K (24%; +37 K) with graphite, against 86 K. Temperatures outside 50 to 650 °C count as those ends, and without graphite 9 of the 15 precursors didn't decompose below 650 °C. Most of the processes that grew the metal burn the ligands of Ru, Rh or Ir, and none confirms the model's growth from a chloride, or of a silicide or an aluminide. The model also missed our pass mark on published processes for Co, Cu, Ni, Pt, W and four nitrides, with no silicide or aluminide among them. They were listed beforehand, but the model was then changed after runs on closely related cycles, and a few weren't calculated. In rev-vdW-DF2 it grew the metal in 13 of 15 that did (7 if every adsorbate crowds every other, and 4 in RPBE), though two of those were only a Cu precursor's own decomposition. The count stayed at 13 until more of nitrogen's steps were added, which made it 14, but that came after these results had been seen, so the gain is no test. It grew the metal in just 2 of 12 more that had been set aside as poorer tests. It grew a conducting nitride in 2 of 10 that did, and only from 450 °C. Of 28 that gave an oxide, another nitride or nothing, it wrongly grew the conductor in 11 (4 with that crowding), and nothing in 14. With O₂ or O₃ as the only co-reactant, all 12 processes of Co, Cu, Ni and W really gave oxides, but it gave the metal in 7. It was off by a mean 122 K (23% of the absolute temperature; +89 K with its sign) in 11 lowest reported temperatures of growth, most of all on the nitrides, against 79 K for guessing their median. In 11 temperatures of decomposition, many only bounds and none on Cu or Ni, it was off by 264 K (51%; +264 K), or 135 K (26%; +84 K) with graphite, against 66 K. Those figures count as 650 °C the 2 that didn't grow below that, and the 7 that didn't decompose (1 with graphite)."], "members": [{"member": "Al(C2H5)3", "note": "The precursor's carbon has no sink in the model's main runs, so any that stays shuts the face, and limits the growth by assumption. A lack of deposition by the precursor alone, or a window's upper end, is therefore no sign that it's stable. In the other limit, if its carbon can also become graphite with no barrier, which may be too easy, the precursor alone still stops up to 650 °C in rev-vdW-DF2. Other residues, or fragments that don't reach bare C, can still shut the face, so that is no sign of stability either. Near or below the simulated amounts of C*, DFT's layers rebuild the face or react, so their saturation is unsure, and a real face may go on reacting.", "rev-vdW-DF2": 0.0, "r²SCAN+rVV10": 0.0, "optB88-vdW": 0.0, "RPBE": 0.0}, {"member": "Al(CH3)2Cl and then H2", "note": "The precursor's carbon has no sink in the model's main runs, so any that stays shuts the face, and limits the growth by assumption. A lack of deposition by the precursor alone, or a window's upper end, is therefore no sign that it's stable. In the other limit, if its carbon can also become graphite with no barrier, which may be too easy, the precursor alone still stops up to 650 °C in rev-vdW-DF2. Other residues, or fragments that don't reach bare C, can still shut the face, so that is no sign of stability either. Near or below the simulated amounts of C*, DFT's layers rebuild the face or react, so their saturation is unsure, and a real face may go on reacting.", "rev-vdW-DF2": 0.0, "r²SCAN+rVV10": 0.0, "optB88-vdW": 0.0, "RPBE": 0.0}, {"member": "Al(CH3)3", "note": "The precursor's carbon has no sink in the model's main runs, so any that stays shuts the face, and limits the growth by assumption. A lack of deposition by the precursor alone, or a window's upper end, is therefore no sign that it's stable. In the other limit, if its carbon can also become graphite with no barrier, which may be too easy, the precursor alone still stops up to 650 °C in rev-vdW-DF2. Other residues, or fragments that don't reach bare C, can still shut the face, so that is no sign of stability either. Near or below the simulated amounts of C*, DFT's layers rebuild the face or react, so their saturation is unsure, and a real face may go on reacting.", "rev-vdW-DF2": 0.0, "r²SCAN+rVV10": 0.0, "optB88-vdW": 0.0, "RPBE": 0.0}, {"member": "Al(CH3)3 and then H2", "note": "The precursor's carbon has no sink in the model's main runs, so any that stays shuts the face, and limits the growth by assumption. A lack of deposition by the precursor alone, or a window's upper end, is therefore no sign that it's stable. In the other limit, if its carbon can also become graphite with no barrier, which may be too easy, the precursor alone still stops up to 650 °C in rev-vdW-DF2. Other residues, or fragments that don't reach bare C, can still shut the face, so that is no sign of stability either. Near or below the simulated amounts of C*, DFT's layers rebuild the face or react, so their saturation is unsure, and a real face may go on reacting.", "rev-vdW-DF2": 0.0, "r²SCAN+rVV10": 0.0, "optB88-vdW": 0.0, "RPBE": 0.0}, {"member": "Al(CH3CH(CH2)CH3)3", "note": "The precursor's carbon has no sink in the model's main runs, so any that stays shuts the face, and limits the growth by assumption. A lack of deposition by the precursor alone, or a window's upper end, is therefore no sign that it's stable. In the other limit, if its carbon can also become graphite with no barrier, which may be too easy, the precursor alone still stops up to 650 °C in rev-vdW-DF2. Other residues, or fragments that don't reach bare C, can still shut the face, so that is no sign of stability either.", "rev-vdW-DF2": 0.0, "r²SCAN+rVV10": 0.0, "optB88-vdW": 0.0, "RPBE": 0.0}, {"member": "Al(N(CH3)2)3 and then H2", "note": "The precursor's carbon has no sink in the model's main runs, so any that stays shuts the face, and limits the growth by assumption. A lack of deposition by the precursor alone, or a window's upper end, is therefore no sign that it's stable. In the other limit, if its carbon can also become graphite with no barrier, which may be too easy, the precursor alone still stops up to 650 °C in rev-vdW-DF2. Other residues, or fragments that don't reach bare C, can still shut the face, so that is no sign of stability either. Near or below the simulated amounts of C* and N*, DFT's layers rebuild the face or react, so their saturation is unsure, and a real face may go on reacting.", "rev-vdW-DF2": 0.0, "r²SCAN+rVV10": 0.0, "optB88-vdW": 0.0, "RPBE": 0.0}, {"member": "AlCl3 and then H2", "note": "The precursor's carbon has no sink in the model's main runs, so any that stays shuts the face, and limits the growth by assumption. A lack of deposition by the precursor alone, or a window's upper end, is therefore no sign that it's stable. In the other limit, if its carbon can also become graphite with no barrier, which may be too easy, the precursor alone still stops up to 650 °C in rev-vdW-DF2. Other residues, or fragments that don't reach bare C, can still shut the face, so that is no sign of stability either. In rev-vdW-DF2 at 325 to 400 °C a dose converts or removes nearly all of the main solid in the one layer within reach, so with a deeper reach it might go on. Near or below the simulated amounts of Cl*, DFT's layers rebuild the face or react, so their saturation is unsure, and a real face may go on reacting.", "rev-vdW-DF2": 0.0, "r²SCAN+rVV10": 0.0, "optB88-vdW": 0.0, "RPBE": 0.0}, {"member": "AlH(CH3)2", "note": "The precursor's carbon has no sink in the model's main runs, so any that stays shuts the face, and limits the growth by assumption. A lack of deposition by the precursor alone, or a window's upper end, is therefore no sign that it's stable. In the other limit, if its carbon can also become graphite with no barrier, which may be too easy, the precursor alone still stops up to 650 °C in rev-vdW-DF2. Other residues, or fragments that don't reach bare C, can still shut the face, so that is no sign of stability either.", "rev-vdW-DF2": 0.0, "r²SCAN+rVV10": 0.0, "optB88-vdW": 0.0, "RPBE": 0.0}, {"member": "AlH3(N(CH3)3)", "note": "The precursor's carbon has no sink in the model's main runs, so any that stays shuts the face, and limits the growth by assumption. A lack of deposition by the precursor alone, or a window's upper end, is therefore no sign that it's stable. In the other limit, if its carbon can also become graphite with no barrier, which may be too easy, the precursor alone still stops up to 650 °C in rev-vdW-DF2. Other residues, or fragments that don't reach bare C, can still shut the face, so that is no sign of stability either. Near or below the simulated amounts of N*, DFT's layers rebuild the face or react, so their saturation is unsure, and a real face may go on reacting.", "rev-vdW-DF2": 0.0, "r²SCAN+rVV10": 0.0, "optB88-vdW": 0.0, "RPBE": 0.0}, {"member": "AlI3 and then H2", "note": "The precursor's carbon has no sink in the model's main runs, so any that stays shuts the face, and limits the growth by assumption. A lack of deposition by the precursor alone, or a window's upper end, is therefore no sign that it's stable. In the other limit, if its carbon can also become graphite with no barrier, which may be too easy, the precursor alone still stops up to 650 °C in rev-vdW-DF2. Other residues, or fragments that don't reach bare C, can still shut the face, so that is no sign of stability either. In rev-vdW-DF2 at 350 to 400 °C a dose converts or removes nearly all of the main solid in the one layer within reach, so with a deeper reach it might go on.", "rev-vdW-DF2": 0.0, "r²SCAN+rVV10": 0.0, "optB88-vdW": 0.0, "RPBE": 0.0}], "agreement": {"margin": 25.0, "all methods but RPBE": {"on_each_member's_sign": {"agree": 0, "disagree": 0, "too_close_to_tell": 10}, "on_each_pair's_order": {"agree": 0, "disagree": 0, "too_close_to_tell": 45}}, "all methods": {"on_each_member's_sign": {"agree": 0, "disagree": 0, "too_close_to_tell": 10}, "on_each_pair's_order": {"agree": 0, "disagree": 0, "too_close_to_tell": 45}}, "r²SCAN+rVV10 against rev-vdW-DF2": {"on_each_member's_sign": {"agree": 0, "disagree": 0, "too_close_to_tell": 10}, "on_each_pair's_order": {"agree": 0, "disagree": 0, "too_close_to_tell": 45}, "mean_difference": 0.0, "mean_absolute_difference_as_percent_of_the_mean_size": null, "mean_absolute_difference_in_changes_between_members_as_percent_of_their_mean_size": null}, "optB88-vdW against rev-vdW-DF2": {"on_each_member's_sign": {"agree": 0, "disagree": 0, "too_close_to_tell": 10}, "on_each_pair's_order": {"agree": 0, "disagree": 0, "too_close_to_tell": 45}, "mean_difference": 0.0, "mean_absolute_difference_as_percent_of_the_mean_size": null, "mean_absolute_difference_in_changes_between_members_as_percent_of_their_mean_size": null}, "RPBE against rev-vdW-DF2": {"on_each_member's_sign": {"agree": 0, "disagree": 0, "too_close_to_tell": 10}, "on_each_pair's_order": {"agree": 0, "disagree": 0, "too_close_to_tell": 45}, "mean_difference": 0.0, "mean_absolute_difference_as_percent_of_the_mean_size": null, "mean_absolute_difference_in_changes_between_members_as_percent_of_their_mean_size": null}}}]}